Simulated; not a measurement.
{"formula": "Ba2HfF8", "space_group": "Pnma", "property": "orbital make-up of the electronic states", "method": {"name": "r²SCAN, with Löwdin's projections of the states", "program": "our DFT code", "known_error": "In our tests on 61 crystals, our DFT code and VASP agreed within 0.05 eV on a centre and 1 point on a share nine times in ten, but another choice of orbitals often changes a share by 10 to 60% of itself, and typically moves a centre by 0.1 eV, or by 0.3 for an early metal's d and 0.7 for a metal's p."}, "notes": ["Our DFT code projects the states on free atoms' orbitals, made orthogonal by Löwdin's method, and our own script averages over energy, so counts and shares are approximate.", "A shell's centre is the mean energy of the middle 80% of its filled states, over all its element's atoms, and its marks are the means around their 10% and 90% points. Its count includes its share of the bonds, so a formally empty shell has one too.", "What a shell has below the lowest energy that is counted, as in the 2s bands of N, O and F, is left out, so its count can be short.", "Energies are from the valence-band top, and states are counted down to −12 eV, or −17 for Ba 5p. A shell may have gaps between its marks, so its centre is a mean and needn't be a level. Weight in a distant band can pull a mark far out, and the centre too.", "The shares of the highest filled and the lowest empty state are means over any states that are degenerate with them. Those within 0.3 eV can differ, since a flatter band nearby can outweigh that state.", "The rest of the states lies in shells that aren't named, such as most elements' outer s, or in no orbital, as between the atoms. Most metals' empty p shells aren't projected on, so their neighbours' counts and shares take in part of that weight.", "The empty d shell of Ba is projected on for the shares, and not for the counts.", "The d shell of Ba is wide enough to take in part of the neighbours' states, so its weight in the filled states can be too high.", "These states are calculated without spin–orbit coupling, which would split Ba 5p and Hf 5d.", "The remaining notes are on the crystal's structure and ground state.", "The gap of a halide in r²SCAN is typically 25 to 35% too narrow, by our tests."], "values": {"filled_shells": {"Ba 5p": {"electrons_per_atom": 5.9, "centre_eV": -8.41, "lower_mark_eV": -8.6, "upper_mark_eV": -7.1}, "Hf 5d": {"electrons_per_atom": 1.4, "centre_eV": -2.71, "lower_mark_eV": -3.4, "upper_mark_eV": -1.9}, "F 2p": {"electrons_per_atom": 5.7, "centre_eV": -1.43, "lower_mark_eV": -2.9, "upper_mark_eV": -0.2}}, "shares_within_0.3_eV_of_the_valence_band_top_percent": {"F 2p": 97, "Ba 5d": 1, "the rest": 2}, "shares_within_0.3_eV_of_the_conduction_band_bottom_percent": {"Hf 5d": 79, "F 2p": 13, "Ba 5d": 3, "the rest": 5}, "shares_of_the_highest_filled_state_percent": {"F 2p": 99, "the rest": 1}, "shares_of_the_lowest_empty_state_percent": {"Hf 5d": 72, "F 2p": 12, "Ba 5d": 4, "the rest": 12}}, "structure": {"cell": {"a": 9.692, "b": 5.6, "c": 11.897}, "sites": [["Ba", "4c", 0.0542, 0.25, 0.1603], ["Ba", "4c", 0.1387, 0.25, 0.5587], ["Hf", "4c", 0.2578, 0.25, 0.8588], ["F", "4c", 0.3528, 0.25, 0.0249], ["F", "4c", 0.3642, 0.25, 0.6929], ["F", "8d", 0.0932, 0.0111, 0.3628], ["F", "8d", 0.1435, 0.0168, 0.9619], ["F", "8d", 0.1573, 0.0119, 0.7547]], "relaxed_in": "r²SCAN", "starting_structure": "a guess, made by putting other elements into another crystal's structure, and relaxing or resizing it with learned potentials"}, "ground_state": {"method": "r²SCAN", "program": "our DFT code", "energy_above_hull_meV_per_atom": 0, "magnetic_order": "none"}, "notes_on_the_results": {"notes": ["The highest energy at which Ba 5p holds most of the states is −8.14 eV, and the next band begins 4.55 eV above that."]}, "run_times": {"this_property": ["Our DFT code, r²SCAN single point with density of states, 2 runs (44 atoms, 45 k-points, 300-point k-mesh for the density of states): 2.0 to 2.4 min each on 16 vCPUs (AMD EPYC).", "Of these, the runs added for the analysis of the shells (methods run: r²SCAN) used 32 vCPU-minutes.", "Of these, the runs added for the analysis of the band edges (methods run: r²SCAN) used 38 vCPU-minutes.", "A calculation may also rest on runs that weren't added for it."]}}